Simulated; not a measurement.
{"formula": "LuGeTe3", "space_group": "P-31m", "property": "band gap", "method": {"name": "HSE06, without phonons or spin–orbit coupling, but for the values that name the coupling", "program": "dft", "known_error": "In our tests on 150 semiconductors to which it gave 1 to 4 eV, HSE06 missed the measured gap by 0.3 eV on average, and was up to about 1 eV too narrow in ionic ones."}, "notes": ["HSE06's band edges were sought on its k-mesh, at points where the ground state's bands lie at or near their edges, and where its own levels pointed to a narrower gap. So a place that symmetry doesn't fix is usually taken from those bands, and is only rough.", "The change that spin–orbit coupling makes to the gap is from HSE06 made self-consistent with it.", "In our tests on 16 gaps under 4 eV, HSE06 with the coupling was 0.2 eV narrower than measured on average, and it can be 1 eV narrower in an ionic crystal.", "Coordinates of k are in the reciprocal axes of the conventional cell."], "values": {"band_gap_eV": 1.2, "gap_type": "indirect", "valence_top_at": "Γ", "conduction_bottom_at": "near k = (0.64, −0.32, 0.06)", "least_direct_gap_eV": 1.57, "least_direct_gap_at": "near k = (0.33, 0.33, 0.19)", "band_gap_with_spin_orbit_eV": 0.91, "least_direct_gap_with_spin_orbit_eV": 1.48}, "structure": {"cell": {"a": 7.215, "c": 7.241}, "sites": [["Lu", "2c", "1/3", "2/3", 0], ["Ge", "2e", 0, 0, 0.1657], ["Te", "6k", 0.3442, 0, 0.265]], "relaxed_in": "r²SCAN+rVV10", "starting_structure": "a guess, made by putting other elements into another crystal's structure, and relaxing or resizing it with learned potentials"}, "ground_state": {"method": "r²SCAN+rVV10", "program": "dft", "energy_above_hull_meV_per_atom": 0, "band_gap_eV": 0.83, "band_gap_with_spin_orbit_eV": 0.57, "magnetic_order": "none"}, "run_times": {"this_property": ["HSE06 single point with band energies, 2 runs (10 atoms): 52 s (12 k-points, bands at 3 k-points) and 64 s (4×4×4 k-mesh, bands at 5 k-points) on 16 vCPUs (Intel Xeon).", "HSE06+SOC single point with band energies (10 atoms, 12 k-points, bands at 3 k-points): 2.1 min on 32 vCPUs (Intel Xeon).", "Together these used 97 vCPU-minutes."]}}